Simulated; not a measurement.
{"material": "a (111) superlattice of perovskite SrZrO₃ and BaZrO₃, with 1 and 1 planes of cations in turn, stress-free", "wanted": "its energy against competing phases", "series": ["a (hkl) superlattice of perovskite SrZrO₃ and BaZrO₃, with 1 and 1 planes of cations in turn, stress-free: the layers' plane changes", "a (111) superlattice of perovskite SrZrO₃ and BaZrO₃, stress-free: the number of planes of each changes"], "method": "Plane-wave PAW DFT in VASP 6.6.1 (a patched build, r10), at 0 K and without spin, in a neutral periodic cell, Sr₄Ba₄Zr₈O₂₄. It has a cutoff of 600 eV, mostly the GW potentials, a correction for Pulay stress, and 8 k-points, moved a quarter of a step off Γ. The learned potential PET-MAD searched for distortions from 34 shaken starts, and PBEsol relaxed its lowest 3 minima and went on from the lowest. Each functional relaxed the atoms and the lattice itself, and went on downhill wherever a vibration at Γ was unstable, alone or with a strain, whose stiffness was taken from the learned potential. So only distortions with this cell's period were tried. Each other phase has its own search and relaxations, in a cell and on a k-mesh of its own. HSE06's energies are for the r²SCAN+rVV10 structures, as PBEsol's on a fine k-mesh plus the hybrid's change from it on a coarse one.", "definitions": "A formula unit is that of the undoped host, SrZrO₃, with its share of any added or missing atoms. Energies have no zero-point or thermal part, and no surfaces. A cell's framework is the bonds of the cations on Zr's sites, up to 1.3 times each one's mean length. The cell counts as its phase while it keeps most of the ideal framework's bonds, gains few others, and keeps roughly its shape, so it may be tilted, distorted, or rebuilt around a dopant. Coordinations are Hoppe's effective ones. Other compounds of these elements, which weren't tried, may lie lower.", "known_errors": ["These energies have no check against measurements for such oxides.", "No superlattice has a check against measurements.", "In four cases, finer k-meshes moved these energies by up to 1.5 meV per formula unit (6% of that difference), and HSE06's by up to 4 meV (1% of that one).", "The learned potential slightly favours polar forms. Of the first 135 cells that were searched again from another seed, two ended lower, by 1 and 4 meV per formula unit. "], "a_formula_unit_could_split_into": {"perovskite SrZrO₃": 0.5, "perovskite BaZrO₃": 0.5}, "its energy over the compounds into which it could split, in meV per formula unit": {"r²SCAN+rVV10": 66.0, "PBEsol": 51.9, "LDA": 55.5, "HSE06": 60.7, "methods_agree_on_the_sign": "yes"}, "each_phase_in_r²SCAN+rVV10": {"perovskite": {"space_group": "Pmn2_1", "a_b_c_A": [4.156, 4.156, 4.137], "volume_per_formula_unit_A3": 71.44, "mean_bond_A_and_coordination": {"Sr": [2.749, 8.5], "Ba": [2.885, 10.7], "Zr": [2.099, 6.0]}, "framework's_bonds": {"ideal": 48, "lost": 0, "new": 0}, "largest_shift_from_an_ideal_site_A": 0.43, "HSE06_gap_eV": 5.12}, "perovskite SrZrO₃": {"space_group": "Pnma", "a_b_c_A": [4.103, 4.103, 4.095], "volume_per_formula_unit_A3": 68.93, "mean_bond_A_and_coordination": {"Sr": [2.671, 7.8], "Zr": [2.097, 6.0]}, "framework's_bonds": {"ideal": 24, "lost": 0, "new": 0}, "largest_shift_from_an_ideal_site_A": 0.45, "HSE06_gap_eV": 5.35}, "perovskite BaZrO₃": {"space_group": "I4/mcm", "a_b_c_A": [4.192, 4.197, 4.192], "volume_per_formula_unit_A3": 73.77, "mean_bond_A_and_coordination": {"Ba": [2.96, 11.9], "Zr": [2.098, 6.0]}, "framework's_bonds": {"ideal": 24, "lost": 0, "new": 0}, "largest_shift_from_an_ideal_site_A": 0.1, "HSE06_gap_eV": 4.75}}, "run_times": ["a search with the learned potential PET-MAD, 3 runs (20 to 40 atoms): 70 to 216 s each on 16 vCPUs (AMD EPYC, Intel Xeon).", "PBEsol relaxation in VASP, 4 runs (40 atoms): 327 to 644 s each on 32 vCPUs (AMD EPYC, Intel Xeon).", "PBEsol forces on displaced atoms in VASP, 3 runs (40 atoms): 1,130 to 1,652 s each on 32 vCPUs (AMD EPYC, Intel Xeon).", "r²SCAN+rVV10 relaxation in VASP, 2 runs (40 atoms): 891 to 1,921 s each on 32 vCPUs (AMD EPYC, Intel Xeon).", "PBEsol permittivity and Born charges by perturbation theory in VASP, 2 runs (40 atoms): 2,158 to 2,512 s each on 32 vCPUs (Intel Xeon).", "r²SCAN+rVV10 forces on displaced atoms in VASP, 3 runs (40 atoms): 690 to 1,575 s each on 32 vCPUs (AMD EPYC).", "r²SCAN+rVV10 relaxation under constant forces in VASP (40 atoms): 1,774 s on 32 vCPUs (AMD EPYC).", "r²SCAN+rVV10 levels on a fine mesh in VASP (40 atoms): 1,401 s on 32 vCPUs (Intel Xeon).", "PBEsol relaxation under constant forces in VASP (40 atoms): 300 s on 32 vCPUs (Intel Xeon).", "PBEsol levels on a fine mesh in VASP, 2 runs (40 atoms): 479 to 685 s each on 32 vCPUs (AMD EPYC).", "LDA relaxation in VASP (40 atoms): 635 s on 32 vCPUs (Intel Xeon).", "LDA forces on displaced atoms in VASP (40 atoms): 838 s on 32 vCPUs (Intel Xeon).", "LDA permittivity and Born charges by perturbation theory in VASP (40 atoms): 2,041 s on 32 vCPUs (Intel Xeon).", "LDA relaxation under constant forces in VASP (40 atoms): 317 s on 32 vCPUs (Intel Xeon).", "LDA levels on a fine mesh in VASP (40 atoms): 714 s on 32 vCPUs (AMD EPYC).", "HSE06 single point in VASP, 3 runs (20 to 40 atoms): 317 to 964 s each on 32 vCPUs (AMD EPYC).", "dielectric-dependent hybrid single point in VASP (40 atoms): 942 s on 32 vCPUs (AMD EPYC).", "PBEsol relaxation in VASP, 6 runs (20 atoms): 110 to 1,376 s each on 16 vCPUs (AMD EPYC, Intel Xeon).", "PBEsol forces on displaced atoms in VASP, 3 runs (20 atoms): 511 to 1,087 s each on 16 vCPUs (AMD EPYC, Intel Xeon).", "r²SCAN+rVV10 relaxation in VASP, 3 runs (20 atoms): 866 to 1,271 s each on 16 vCPUs (AMD EPYC, Intel Xeon).", "PBEsol permittivity and Born charges by perturbation theory in VASP, 2 runs (20 atoms): 721 to 784 s each on 16 vCPUs (AMD EPYC).", "r²SCAN+rVV10 forces on displaced atoms in VASP, 4 runs (20 atoms): 717 to 1,099 s each on 16 vCPUs (AMD EPYC, Intel Xeon).", "LDA relaxation in VASP, 2 runs (20 atoms): 265 to 296 s each on 16 vCPUs (AMD EPYC).", "LDA forces on displaced atoms in VASP, 3 runs (20 atoms): 176 to 689 s each on 16 vCPUs (AMD EPYC).", "PBEsol levels on a fine mesh in VASP, 2 runs (20 atoms): 147 to 223 s each on 16 vCPUs (AMD EPYC, Intel Xeon)."]}